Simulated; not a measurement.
{"series": "Paramagnetic Au on a site of a group-IV crystal, at the charge 0, with S = 1/2", "what_changes": "the host or the site, and with them perhaps the atom that holds the spin", "about": "These values are gathered from the members' own records, and the series may have further members that aren't given here. A pair of members is compared in the methods that have both. The methods disagree on it if two put it in opposite orders, each by more than any stated margin, and it's otherwise too close to tell if one is within that margin. Signs are counted likewise. A percentage is null where the mean size is within the margin. Agreement between methods doesn't show that they're right.", "quantities": [{"quantity": "the isotropic hyperfine coupling of ¹⁹⁷Au, in MHz", "methods_and_checks": ["These are calculated by DFT in VASP, in HSE06, a dielectric-dependent PBE0, r²SCAN and PBEsol, all at HSE06's static structure, with no spin–orbit coupling. Even in the hybrids, a small isotropic part can be off by tens of per cent or more for that reason, as each record's tests on radicals show. Each cell has one k-point. For the same spin density a coupling goes as 1/S. Against measured couplings, HSE06's median error in size was 7% for nuclei other than transition-metal guests' own, which passed our check, and 39% for those, which missed it: d³ and d⁵ ions were too small, and the d⁷ and d⁸ ions of Co, Ni and Cu too large."], "members": [{"member": "Au_Ge(0) in germanium", "note": "its one k-point may be rough. In PBEsol this coupling differs between the one k-point and a mesh by 37% of the larger."}, {"member": "Au_Si(0) in SiGe, ordered as zinc blende (the real alloy is random)", "note": "another state is close; its one k-point may be rough; its own record has a further note. The energy changes little in HSE06 as the spin is shared otherwise among its atoms, so a real centre may share it otherwise, or show an average.", "HSE06": -36.2, "DD-PBE0": -23.0, "r²SCAN": -34.2, "PBEsol": -11.2}, {"member": "Au_Si(0) in silicon", "note": "another state is close", "HSE06": -46.0, "DD-PBE0": -32.2, "r²SCAN": -47.3, "PBEsol": -15.8}]}, {"quantity": "the net spin in the space that is nearer to the guest than to any other atom, in electrons", "methods_and_checks": ["These are calculated by DFT in VASP, in HSE06, a dielectric-dependent PBE0, r²SCAN and PBEsol, all at HSE06's static structure, with no spin–orbit coupling. Even in the hybrids, a small isotropic part can be off by tens of per cent or more for that reason, as each record's tests on radicals show. Each cell has one k-point. For the same spin density a coupling goes as 1/S. Against measured couplings, HSE06's median error in size was 7% for nuclei other than transition-metal guests' own, which passed our check, and 39% for those, which missed it: d³ and d⁵ ions were too small, and the d⁷ and d⁸ ions of Co, Ni and Cu too large."], "members": [{"member": "Au_Ge(0) in germanium", "note": "its one k-point may be rough", "HSE06": 0.151, "DD-PBE0": 0.129, "r²SCAN": 0.143, "PBEsol": 0.114}, {"member": "Au_Si(0) in SiGe, ordered as zinc blende (the real alloy is random)", "note": "another state is close; its one k-point may be rough; its own record has a further note. The energy changes little in HSE06 as the spin is shared otherwise among its atoms, so a real centre may share it otherwise, or show an average.", "HSE06": 0.161, "DD-PBE0": 0.148, "r²SCAN": 0.153, "PBEsol": 0.132}, {"member": "Au_Si(0) in silicon", "note": "another state is close", "HSE06": 0.17, "DD-PBE0": 0.158, "r²SCAN": 0.162, "PBEsol": 0.141}], "agreement": {"margin": 0.02, "all methods": {"on_each_member's_sign": {"agree": 3, "disagree": 0}, "on_each_pair's_order": {"agree": 0, "disagree": 0, "too_close_to_tell": 3}}, "DD-PBE0 against HSE06": {"on_each_member's_sign": {"agree": 3, "disagree": 0}, "on_each_pair's_order": {"agree": 0, "disagree": 0, "too_close_to_tell": 3}, "mean_difference": -0.0157, "mean_absolute_difference_as_percent_of_the_mean_size": 9.8, "mean_absolute_difference_in_changes_between_members_as_percent_of_their_mean_size": null}, "r²SCAN against HSE06": {"on_each_member's_sign": {"agree": 3, "disagree": 0}, "on_each_pair's_order": {"agree": 0, "disagree": 0, "too_close_to_tell": 3}, "mean_difference": -0.008, "mean_absolute_difference_as_percent_of_the_mean_size": 5.0, "mean_absolute_difference_in_changes_between_members_as_percent_of_their_mean_size": null}, "PBEsol against HSE06": {"on_each_member's_sign": {"agree": 3, "disagree": 0}, "on_each_pair's_order": {"agree": 0, "disagree": 0, "too_close_to_tell": 3}, "mean_difference": -0.0317, "mean_absolute_difference_as_percent_of_the_mean_size": 19.7, "mean_absolute_difference_in_changes_between_members_as_percent_of_their_mean_size": null}}}]}